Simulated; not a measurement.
{"formula": "Ti4Ir7Sn6", "space_group": "Im-3m", "property": "orbital make-up of the electronic states", "method": {"name": "r²SCAN, with Löwdin's projections of the states", "program": "our DFT code", "known_error": "In our tests on 61 crystals, our DFT code and VASP agreed within 0.05 eV on a centre and 1 point on a share nine times in ten, but another choice of orbitals often changes a share by 10 to 60% of itself, and typically moves a centre by 0.1 eV, or by 0.3 for an early metal's d and 0.7 for a metal's p."}, "notes": ["Our DFT code projects the states on free atoms' orbitals, made orthogonal by Löwdin's method, and our own script averages over energy, so counts and shares are approximate.", "A shell's centre is the mean energy of the middle 80% of its filled states, over all its element's atoms, and its marks are the means around their 10% and 90% points. Its count includes its share of the bonds, so a formally empty shell has one too.", "Energies are from the Fermi level, and states are counted down to −12 eV, or −17 for Ti 3d, Sn 5s and Sn 5p. A shell may have gaps between its marks, so its centre is a mean and needn't be a level. Weight in a distant band can pull a mark far out, and the centre too.", "Densities of states are of both spins, and are converged to about 5%, except beside narrow peaks and in dips. Those at the Fermi level are averaged over about 0.1 eV, so beside a steep edge they take in its tail.", "The rest of the states lies in shells that aren't named, such as most elements' outer s, or in no orbital, as between the atoms. Most metals' empty p shells aren't projected on, so their neighbours' counts and shares take in part of that weight.", "These states are calculated without spin–orbit coupling, which would split Ir 5d and Sn 5p."], "caution": "The crystal's structure or ground state is in some doubt; see the notes after the results.", "structure": {"cell": {"a": 8.426}, "sites": [["Ti", "8c", 0.25, 0.25, 0.25], ["Ir", "2a", 0, 0, 0], ["Ir", "12d", 0.25, 0, 0.5], ["Sn", "12e", 0.3082, 0, 0]], "relaxed_in": "r²SCAN", "starting_structure": "a guess, made by putting other elements into a known structure and scaling its cell"}, "values": {"filled_shells": {"Ti 3d": {"electrons_per_atom": 2.8, "centre_eV": -2.07, "lower_mark_eV": -5.0, "upper_mark_eV": -0.3}, "Ir 5d": {"electrons_per_atom": 8.1, "centre_eV": -3.04, "lower_mark_eV": -5.3, "upper_mark_eV": -1.0}, "Sn 5s": {"electrons_per_atom": 1.3, "centre_eV": -8.66, "lower_mark_eV": -10.7, "upper_mark_eV": -3.9}, "Sn 5p": {"electrons_per_atom": 2.9, "centre_eV": -4.12, "lower_mark_eV": -7.2, "upper_mark_eV": -1.3}}, "states_at_the_fermi_level_per_eV_per_atom": 0.36, "mean_states_per_eV_per_atom_in_ranges_from_the_fermi_level": {"−1.5 to 0 eV": 0.7, "−0.3 to 0 eV": 0.46, "0 to 0.3 eV": 0.48, "0 to 1.5 eV": 1.04}, "shares_at_the_fermi_level_percent": {"Ti 3d": 66, "Ir 5d": 22, "Sn 5p": 5, "Sn 5s": 1, "the rest": 5}, "states_at_the_fermi_level_per_eV_per_atom_of_its_element": {"Ti 3d": 1.03, "Ir 5d": 0.2, "Sn 5s": 0.009, "Sn 5p": 0.055}}, "ground_state": {"method": "r²SCAN", "program": "our DFT code", "energy_above_hull_meV_per_atom": 288, "magnetic_order": "ferromagnetic"}, "notes_on_the_results": {"notes": ["Within 1.5 eV of the Fermi level the density of states, per eV and atom and averaged over about 0.1 eV, is highest (1.77) at +0.55 eV. It stays above half of that from +0.33 to +1.08 eV. Within 1.5 eV of the Fermi level it is lowest (0.21) at −0.75 eV.", "The remaining notes are on the crystal's structure and ground state.", "DFT often gives a metal weak moments that the real one lacks, so this one's may not be real.", "In its magnetic order, a distortion strains the crystal by up to 0.7% and shifts atoms by up to 0.02 Å, which is averaged out in the structure that is given."]}, "run_times": {"this_property": ["Our DFT code, r²SCAN single point with density of states (17 atoms, 6×6×6 k-mesh, 11×11×11 k-mesh for the density of states, spin-polarised): 2.1 min on 16 vCPUs (Intel Xeon)."]}}